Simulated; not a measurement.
{"formula": "NaScPo2", "space_group": "R-3m", "property": "band gap", "method": {"name": "HSE06, without phonons or spin–orbit coupling, but for the values that name the coupling", "program": "dft", "known_error": "We have no test against measurement on compounds of Po or At, and in our tests on 56 of Tl, Pb or Bi, HSE06 without spin–orbit coupling missed the measured gap by 0.5 eV on average, and was usually too wide."}, "notes": ["The change that spin–orbit coupling makes to the gap is from HSE06 made self-consistent with it.", "The gap with the coupling is the one to compare with measurement.", "In our tests on 16 gaps under 4 eV, HSE06 with the coupling was 0.2 eV narrower than measured on average, and it can be 1 eV narrower in an ionic crystal.", "Coordinates of k are in the reciprocal axes of the conventional cell.", "The remaining notes are on the crystal's structure and ground state.", "Nearly all the compounds of Po from which the hull is built are copies of like elements' compounds, so a missing competing phase is likelier than usual."], "values": {"band_gap_eV": 1.15, "gap_type": "indirect", "valence_top_at": "Γ", "conduction_bottom_at": "zone-boundary point k = (0, 0.5, 1)", "least_direct_gap_eV": 1.82, "least_direct_gap_at": "Γ", "band_gap_with_spin_orbit_eV": 0.24, "least_direct_gap_with_spin_orbit_eV": 0.87}, "structure": {"cell": {"a": 4.321, "c": 22.802}, "sites": [["Na", "3a", 0, 0, 0], ["Sc", "3b", 0, 0, 0.5], ["Po", "6c", 0, 0, 0.2416]], "relaxed_in": "r²SCAN+rVV10", "starting_structure": "a guess, made by putting other elements into another crystal's structure, with its cell estimated from like compounds, by learned potentials and a fit to DFT's volumes"}, "ground_state": {"method": "r²SCAN+rVV10", "program": "dft", "energy_above_hull_meV_per_atom": 0, "band_gap_eV": 0.74, "band_gap_with_spin_orbit_eV": 0.0, "magnetic_order": "none"}, "notes_on_the_results": {"notes": ["The remaining notes are on the crystal's structure and ground state.", "Spin–orbit coupling takes the ground state's density of states at the Fermi level from 0.00 to 0.10 per eV per atom."]}, "run_times": {"this_property": ["HSE06 single point with band energies (4 atoms, 196 k-points, bands at 3 k-points): 18 s on 16 vCPUs (AMD EPYC).", "HSE06+SOC single point with band energies, 2 runs (4 atoms, 196 k-points): 2.9 min (bands at 1 k-point) and 3.3 min (bands at 3 k-points) on 16 vCPUs.", "Together these used 1.7 vCPU-hours."]}}